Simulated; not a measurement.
{"formula": "CaSc3Ru2", "space_group": "P4/mmm", "property": "Bader charges", "method": {"name": "r²SCAN, with Bader's analysis of the density", "program": "our DFT code", "known_error": "In our tests on over 100 crystals, our DFT code's and VASP's mean charges of an element differed by 0.01 e in the median, and by about 0.3 e at most, in perchlorates, where our DFT code's match a calculation with all the electrons."}, "notes": ["Sites are numbered by element in the order of the structure's list, and are given only where an element's atoms differ by 0.05 e or more.", "A Bader charge is not an oxidation state: in a salt it's usually smaller, and in an alloy it also counts how the atoms share the space.", "Our own script averages the atoms' charges, and gives any maximum of the density on a bond between two like atoms of a non-metal or metalloid to those atoms.", "Electrons between the atoms, as in an electride, count as an atom's unless the density has a maximum there."], "values": {"mean_charges_e": {"Ca": 0.96, "Sc": 1.23, "Ru": -2.04}, "charges_of_unlike_sites_e": {"Sc1": 1.52, "Sc2": 1.09}, "mean_basin_volumes_Å3": {"Ca": 19.5, "Sc": 14.6, "Ru": 28.5}, "electrons_outside_the_atoms_per_formula_unit": 0.57}, "structure": {"cell": {"a": 3.263, "c": 11.961}, "sites": [["Ca", "1a", 0, 0, 0], ["Sc", "1d", 0.5, 0.5, 0.5], ["Sc", "2h", 0.5, 0.5, 0.2445], ["Ru", "2g", 0, 0, 0.3623]], "relaxed_in": "r²SCAN", "starting_structure": "a guess, made by putting other elements into another crystal's structure, and relaxing or resizing it with learned potentials"}, "ground_state": {"method": "r²SCAN", "program": "our DFT code", "energy_above_hull_meV_per_atom": 62, "magnetic_order": "none"}, "notes_on_the_results": {"notes": ["The density has maxima away from the nuclei, whose 0.57 electrons per formula unit belong to no atom.", "The basins leave out 6% of the cell, where the density is under 0.001 electrons per bohr³ or belongs to no atom."]}, "run_times": {"this_property": ["Our DFT code, r²SCAN single point with Bader charges (6 atoms, 726 k-points): 17 s on 4 vCPUs (AMD EPYC)."]}}